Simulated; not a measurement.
{"series": "Wet etching by OH⁻, with 2 further water molecules: SiF₃ bound to N", "what_changes": "the group that leaves", "about": "These values are gathered from the members' own records, and the series may have further members that aren't given here. A pair of members is compared in the methods that have both. The methods disagree on it if two put it in opposite orders, each by more than any stated margin, and it's otherwise too close to tell if one is within that margin. Signs are counted likewise. A percentage is null where the mean size is within the margin. Agreement between methods doesn't show that they're right.", "quantities": [{"quantity": "the free-energy barrier at 25 °C, in kJ/mol, as the largest rise from the separate reactants, their complex or an intermediate", "methods_and_checks": ["Each cluster is a free molecule, whose name gives the bond that breaks after a dash, or as atoms 1 and 2 of its SMILES, and one step's rate isn't a film's etch rate. The functionals' values are def2-TZVPD single points by PySCF 2.15.1, in SMD water unless another continuum is named, on B3LYP-D4's structures, which a learned potential proposed, and with B3LYP-D4's vibrations. Any CCSD(T) is Psi4 1.11's DLPNO, with MP2's correction to the basis limit and ωB97M-V's solvation. The separate reactants are the cluster alone, and the etchant with its waters, each at 1 mol/L but for water, which is pure. Every method's barrier is along the path whose top is the lowest found by ωB97M-V, though it may start from a minimum beside that path, and every method's highest free energy is on that same path, which needn't be the lowest by the other methods. These calculations missed their check against measurements. ωB97M-V's barriers are 13 kJ/mol (17%) off on average for molecules in water, and order 49 of 53 clearly different pairs rightly, but its differences are about as far off as the measured ones are large. Against films' etch rates it's 27 kJ/mol (30%) off for Si, Ge and their compounds, and 44 (54%) too low for metals' oxides. It orders only 24 of 35 clear pairs of films rightly, and wrongly makes nitride faster than silica in dilute HF, and Ge slower than Si in H₂O₂.", "Water's own path also runs in such a bath, so a barrier above water's doesn't mean that this etchant slows the step."], "members": [{"member": "SiF₃–NHSiH₃", "note": "Associative.", "ωB97M-V": 63.8, "PBE0-D3(BJ)": 52.2, "r²SCAN-D4": 49.3, "LC-ωPBE-D3(BJ)": 57.9, "CCSD(T)": 64.4, "ωB97M-V in C-PCM": 64.0}, {"member": "SiF₃–N(SiH₃)₂", "note": "Associative.", "ωB97M-V": 83.0, "PBE0-D3(BJ)": 70.9, "r²SCAN-D4": 68.1, "LC-ωPBE-D3(BJ)": 75.0, "CCSD(T)": 83.2, "ωB97M-V in C-PCM": 80.9}], "agreement": {"margin": 4.0, "all methods": {"on_each_member's_sign": {"agree": 2, "disagree": 0}, "on_each_pair's_order": {"agree": 1, "disagree": 0}}, "PBE0-D3(BJ) against ωB97M-V": {"on_each_member's_sign": {"agree": 2, "disagree": 0}, "on_each_pair's_order": {"agree": 1, "disagree": 0}, "mean_difference": -11.8, "mean_absolute_difference_as_percent_of_the_mean_size": 16.1, "mean_absolute_difference_in_changes_between_members_as_percent_of_their_mean_size": 2.6}, "r²SCAN-D4 against ωB97M-V": {"on_each_member's_sign": {"agree": 2, "disagree": 0}, "on_each_pair's_order": {"agree": 1, "disagree": 0}, "mean_difference": -14.7, "mean_absolute_difference_as_percent_of_the_mean_size": 20.0, "mean_absolute_difference_in_changes_between_members_as_percent_of_their_mean_size": 2.1}, "LC-ωPBE-D3(BJ) against ωB97M-V": {"on_each_member's_sign": {"agree": 2, "disagree": 0}, "on_each_pair's_order": {"agree": 1, "disagree": 0}, "mean_difference": -6.95, "mean_absolute_difference_as_percent_of_the_mean_size": 9.5, "mean_absolute_difference_in_changes_between_members_as_percent_of_their_mean_size": 10.9}, "CCSD(T) against ωB97M-V": {"on_each_member's_sign": {"agree": 2, "disagree": 0}, "on_each_pair's_order": {"agree": 1, "disagree": 0}, "mean_difference": 0.4, "mean_absolute_difference_as_percent_of_the_mean_size": 0.5, "mean_absolute_difference_in_changes_between_members_as_percent_of_their_mean_size": 2.1}, "ωB97M-V in C-PCM against ωB97M-V": {"on_each_member's_sign": {"agree": 2, "disagree": 0}, "on_each_pair's_order": {"agree": 1, "disagree": 0}, "mean_difference": -0.95, "mean_absolute_difference_as_percent_of_the_mean_size": 1.6, "mean_absolute_difference_in_changes_between_members_as_percent_of_their_mean_size": 12.0}}}, {"quantity": "the path's highest free energy above the separate reactants at 25 °C, in kJ/mol", "methods_and_checks": ["Each cluster is a free molecule, whose name gives the bond that breaks after a dash, or as atoms 1 and 2 of its SMILES, and one step's rate isn't a film's etch rate. The functionals' values are def2-TZVPD single points by PySCF 2.15.1, in SMD water unless another continuum is named, on B3LYP-D4's structures, which a learned potential proposed, and with B3LYP-D4's vibrations. Any CCSD(T) is Psi4 1.11's DLPNO, with MP2's correction to the basis limit and ωB97M-V's solvation. The separate reactants are the cluster alone, and the etchant with its waters, each at 1 mol/L but for water, which is pure. Every method's barrier is along the path whose top is the lowest found by ωB97M-V, though it may start from a minimum beside that path, and every method's highest free energy is on that same path, which needn't be the lowest by the other methods. These calculations missed their check against measurements. ωB97M-V's barriers are 13 kJ/mol (17%) off on average for molecules in water, and order 49 of 53 clearly different pairs rightly, but its differences are about as far off as the measured ones are large. Against films' etch rates it's 27 kJ/mol (30%) off for Si, Ge and their compounds, and 44 (54%) too low for metals' oxides. It orders only 24 of 35 clear pairs of films rightly, and wrongly makes nitride faster than silica in dilute HF, and Ge slower than Si in H₂O₂.", "Water's own path also runs in such a bath, so a barrier above water's doesn't mean that this etchant slows the step."], "members": [{"member": "SiF₃–NHSiH₃", "ωB97M-V": 20.7, "PBE0-D3(BJ)": 21.0, "r²SCAN-D4": 15.2, "LC-ωPBE-D3(BJ)": 25.1, "CCSD(T)": 23.2, "ωB97M-V in C-PCM": 12.6}, {"member": "SiF₃–N(SiH₃)₂", "ωB97M-V": 34.4, "PBE0-D3(BJ)": 36.9, "r²SCAN-D4": 32.8, "LC-ωPBE-D3(BJ)": 37.3, "CCSD(T)": 37.5, "ωB97M-V in C-PCM": 42.3}], "agreement": {"margin": 4.0, "all methods": {"on_each_member's_sign": {"agree": 2, "disagree": 0}, "on_each_pair's_order": {"agree": 1, "disagree": 0}}, "PBE0-D3(BJ) against ωB97M-V": {"on_each_member's_sign": {"agree": 2, "disagree": 0}, "on_each_pair's_order": {"agree": 1, "disagree": 0}, "mean_difference": 1.4, "mean_absolute_difference_as_percent_of_the_mean_size": 5.1, "mean_absolute_difference_in_changes_between_members_as_percent_of_their_mean_size": 16.1}, "r²SCAN-D4 against ωB97M-V": {"on_each_member's_sign": {"agree": 2, "disagree": 0}, "on_each_pair's_order": {"agree": 1, "disagree": 0}, "mean_difference": -3.55, "mean_absolute_difference_as_percent_of_the_mean_size": 12.9, "mean_absolute_difference_in_changes_between_members_as_percent_of_their_mean_size": 28.5}, "LC-ωPBE-D3(BJ) against ωB97M-V": {"on_each_member's_sign": {"agree": 2, "disagree": 0}, "on_each_pair's_order": {"agree": 1, "disagree": 0}, "mean_difference": 3.65, "mean_absolute_difference_as_percent_of_the_mean_size": 13.2, "mean_absolute_difference_in_changes_between_members_as_percent_of_their_mean_size": 10.9}, "CCSD(T) against ωB97M-V": {"on_each_member's_sign": {"agree": 2, "disagree": 0}, "on_each_pair's_order": {"agree": 1, "disagree": 0}, "mean_difference": 2.8, "mean_absolute_difference_as_percent_of_the_mean_size": 10.2, "mean_absolute_difference_in_changes_between_members_as_percent_of_their_mean_size": 4.4}, "ωB97M-V in C-PCM against ωB97M-V": {"on_each_member's_sign": {"agree": 2, "disagree": 0}, "on_each_pair's_order": {"agree": 1, "disagree": 0}, "mean_difference": -0.1, "mean_absolute_difference_as_percent_of_the_mean_size": 29.0, "mean_absolute_difference_in_changes_between_members_as_percent_of_their_mean_size": 116.8}}}]}